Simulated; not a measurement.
{"formula": "CsCmMo2O8", "space_group": "Pccm", "property": "magnetic ground state among collinear orders", "method": {"name": "r²SCAN", "program": "dft", "known_error": "On compounds of Ce, Yb and the actinides in our tests, it told rightly whether a magnet has a net moment or is an antiferromagnet in 29 of 41, and gave moments to 30 of 43 that have no magnetic order."}, "notes": ["The moments are spins alone, and a site's is that within a sphere whose radius is about 0.4 of its atom's shortest bond.", "The values with spin–orbit coupling rest on a further run, with no atom moved and the spins started along c. All the others leave it out.", "Nearly all the compounds of Cm from which the hull is built are copies of like elements' compounds, so a missing competing phase is likelier than usual.", "In a wide-gap oxide of Ti, V, Nb, Ta, Mo or W, the gap in r²SCAN is typically 0 to 15% below the measured edge of absorption, by our tests.", "With spin–orbit coupling a gap in r²SCAN is usually too narrow, so it needn't be nearer the real one than the gap without."], "caution": "Some of these results are doubtful; see the notes after them.", "structure": {"cell": {"a": 5.105, "b": 9.632, "c": 8.208}, "sites": [["Cs", "2e", 0, 0, 0.25], ["Cm", "2g", 0, 0.5, 0.25], ["Mo", "4q", 0.4797, 0.3018, 0], ["O", "4q", 0.2558, 0.5688, 0], ["O", "4q", 0.3796, 0.8605, 0], ["O", "8r", 0.2664, 0.3102, 0.1711]], "relaxed_in": "r²SCAN", "starting_structure": "a guess, made by putting other elements into another crystal's structure, with its cell estimated from like compounds, by learned potentials and a fit to DFT's volumes"}, "values": {"magnetic_order": "antiferromagnetic", "kind_of_order_is_decided_in_this_method": true, "net_moment_μB_per_formula_unit": 0.0, "site_moments_μB": {"Cm": [6.43, -6.43]}, "with_spin_orbit": {"sizes_of_spin_moments_μB": {"Cm": 6.25}}, "without_it_on_the_same_k_points": {"sizes_of_spin_moments_μB": {"Cm": 6.43}}, "list_of_orders": [{"order": "spins opposed in all of the Cm–Cm pairs at 4.10 Å, all at 5.10 Å and none at 9.63 Å", "energy_meV_per_magnetic_atom": -2.3}, {"order": "spins opposed in all of the Cm–Cm pairs at 4.10 Å, all at 5.10 Å and all at 9.63 Å", "energy_meV_per_magnetic_atom": -2.3}, {"order": "the ground state's order (spins opposed in all of the Cm–Cm pairs at 4.10 Å, none at 5.10 Å and none at 9.63 Å)", "energy_meV_per_magnetic_atom": -2.2}, {"order": "spins opposed in all of the Cm–Cm pairs at 4.10 Å, none at 5.10 Å and all at 9.63 Å", "energy_meV_per_magnetic_atom": -2.2}, {"order": "parallel spins", "energy_meV_per_magnetic_atom": 0}]}, "ground_state": {"method": "r²SCAN", "program": "dft", "energy_above_hull_meV_per_atom": 0}, "notes_on_the_results": {"notes": ["By their coarse meshes of k-points, the list's energies can be several meV off.", "Spins are opposed in all of the Cm–Cm pairs at 4.10 Å and in none at 5.10 Å. The spins form alternating (001) layers, 4.1 Å apart.", "This is the lowest state found from 12 collinear starts. The list's distances and energies, per Cm, are from rougher runs with fewer k-points, on the structure relaxed from parallel spins. With the full k-points, and relaxed only where that promised a gain, this state lies 2.2 meV per Cm below parallel spins. Relaxing this order promised next to no gain, so its structure is the one to which the parallel start relaxed. The order that is lowest in the list has no final run to set against this one, so the pattern of the opposed spins is in doubt. The list leaves out further states, from −1.6 up."]}}